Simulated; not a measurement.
{"material": "Pm-3m MgAg(100) on P3₁21 GeO₂(10-11)", "family": "metals on semiconductors and insulators", "design": {"substrate": "GeO2 P3_121", "film": "MgAg", "fit": 1}, "method": "One abrupt interface between two stoichiometric slabs in vacuum, at 0 K, with the film strained to the substrate. Indices are on the axes of each space group's standard setting. Each crystal was relaxed beforehand in r²SCAN+rVV10 in VASP. The learned potential PET-MAD ranked its faces and endings, and with D3 chose the arrangement, and but for magnetic metals and some other magnets set the film's thinning and inner displacements and each slab's far face, which DFT holds as they are. r²SCAN+rVV10 in our DFT code (PAW, 480 eV, dipole correction) relaxed up to 6 Å on each side of the interface, and the same atoms of each slab alone, for up to three pairs of endings. The values are those of the pair with the highest work of separation less the cost of its two cuts, which is the potential's less what the bare slabs gain in DFT. That pair's bare substrate is then looked up in a table, made once beforehand, of the slabs that this library's calculations relaxed for the same cut of that face. The lowest in the same cell and on the same k-mesh is taken, unless one on another mesh, or in a smaller cell that tiles this one, is clearly lower. Any with more paired anions is passed over. The table's slab is run as it stands, in this cell and on this k-mesh, and here it's 0.47 J/m² lower than the search's own. So the work of separation, the substrate's bare levels and the dipole are that slab's. The bare film is the search's own, and may not be its lowest. The field that carries the joined cell's band edges to the interface is still fitted with the search's own slab. Band edges are those of the unstrained bulk crystals in HSE06, plus any spin–orbit shift, lined up by the atoms' potentials in each slab's middle, and followed to the interface along any field there. The spin–orbit shifts of GeO₂ are from r²SCAN in VASP.", "check_against_measurements": {"summary": "The barriers were compared with published measurements on 249 pairs, whatever face was measured and with a pair's two barriers related by its measured gap, and were 0.45 eV off for electrons and 0.53 for holes (root mean square), with the largest misses on wide gaps. Their differences between two substrates under one metal beat predicting none, though for electrons only narrowly without the gaps of over 5 eV, but those between two metals on one substrate didn't: they were 0.44 eV off against 0.38, though 70% of those measured at 0.2 eV or more had the right sign. The works were compared with those of 62 pairs, mostly from liquid drops on ceramics or glass and then raised by 28% (the median by which the solid metals' calculated surface energies exceed their liquids' measured surface tensions), and were 0.76 J/m² too high on average, most of all on nitrides, SiC and diamond, and their differences were worse than predicting none (1.04 against 0.54 J/m²). The dipole is unchecked. Where two metals' barriers were calculated to differ by 0.65 eV or more, the measured difference was typically a third of that, so a ranking of metals is the calculation's, and may not hold in real contacts. The 25 electron barriers that were calculated at 0.6 eV or less, with 1.5 eV or more for holes, were 0.5 eV too low on average. About a fifth of the library was added after this comparison: most of its magnets, ordered alloys and semimetals, every crystal of over 24 atoms, and those with Pr, Nd or a noble gas. Eleven electron barriers with those metals, seven of them Cr's, were then 0.77 eV off, or 0.43 without Cr on BN, which was 2.2 eV too low. Three more were stopped unfinished.", "properties": {"electron barrier": {"bar": "missed, with an error in a change of substrate of 0.63 eV, against a bar of 0.40 and 1.31 for predicting no change", "least_change_taken_as_resolved": "0.65 eV"}, "hole barrier": {"bar": "missed, with an error in a change of substrate of 0.80 eV, against a bar of 0.40 and 1.71 for predicting no change", "least_change_taken_as_resolved": "0.8 eV"}}, "failed": {"a barrier's change between two metals on one substrate": "an error of 0.44 eV, against a bar of 0.40 and 0.38 for predicting no change", "work of separation": "an error in a change of 1.04 J/m², against a bar of 0.45 and 0.54 for predicting no change"}}, "known_limit": "Against measurements of liquid metals on crystals with a gap, this method's works of separation did worse than predicting no change. They are those of ideal, clean faces, and can be many times the measured ones, above all on diamond, SiC and nitrides.", "warnings": ["Nothing tests how far the two crystals would react in time, or whether this interface could be grown. Other faces, endings or oxygen contents can give very different values."], "caution": "Some of these results are doubtful; see the notes after them.", "substrate": {"formula": "GeO2", "space_group": "P3_121", "lattice_lengths_A": [4.927, 4.927, 5.651], "face": "(10-11)", "cells_in_the_ending": 1, "outer_planes_before_relaxing": "O, GeO at 0.9 Å, GeO₂ at 1.3 Å, GeO at 1.8 Å", "on_the_relaxed_bare_face": "each element's outermost atom lies at a depth of 0.0 Å for O and 1.1 Å for Ge", "hse06_gap_eV": 5.43, "r2scan_rvv10_gap_without_spin_orbit_coupling_eV": 4.14, "spin_orbit_coupling_included": true, "bare_ionisation_energy_eV": 9.53, "bare_electron_affinity_eV": 4.1}, "film": {"formula": "MgAg", "space_group": "Pm-3m", "lattice_lengths_A": [3.286, 3.286, 3.286], "face": "(100)", "cells_in_the_ending": 1, "outer_planes_before_relaxing": "Mg, Ag at 1.6 Å", "on_the_relaxed_bare_face": "each element's outermost atom lies at a depth of 0.0 Å for Mg and 1.6 Å for Ag", "note": "The lattice lengths are the unstrained crystal's, and the bare levels the strained film's.", "bare_work_function_eV": 3.48}, "fit": "10 cells of MgAg(100) on 3 of GeO₂(10-11), with [03-1] along [1-10-1], in 104.7 Å² and 242 atoms; the film is strained by +0.6% and −3.6% in the plane and +2.6% along its normal", "values": {"electron_barrier_eV": 0.23, "hole_barrier_eV": 5.21, "work_of_separation_J_per_m2": 2.12, "shortest_distance_across_A": 1.98, "interface_dipole_eV": -0.85}, "standard_errors": {"electron_barrier_eV": 0.2, "hole_barrier_eV": 0.2, "interface_dipole_eV": 0.2}, "definitions": {"electron_barrier_eV": "The substrate's conduction edge less the Fermi level.", "hole_barrier_eV": "The Fermi level less the substrate's valence edge.", "work_of_separation_J_per_m2": "The energy to part the interface into two relaxed slabs, with the film still strained.", "shortest_distance_across_A": "The shortest distance between an atom of the substrate and one of the film.", "interface_dipole_eV": "How far joining raises the film's levels against the substrate's, from where a common vacuum level puts them.", "standard_errors": "Rough allowances for tied endings, a field in a slab, charge in r²SCAN's bands or a semimetal's gap on the k-mesh. They aren't statistical, and leave out the method's own error."}, "search": ["the learned potential PET-MAD, with D3's dispersion, relaxed 32 placings of 2 pairs of endings, and has a work of separation of 3.00 J/m² for this one, against its own bare slabs", "GeO₂ ends, before relaxing and in one cell of its face, in O, GeO at 0.9 Å, GeO₂ at 1.3 Å, GeO at 1.8 Å", "MgAg ends, before relaxing and in one cell of its face, in Mg, Ag at 1.6 Å"], "other_endings": ["with MgAg ending in Ag, Mg at 1.6 Å, the search's own cells rank 1.00 J/m² behind in the same DFT, and that pair was taken no further"], "bonding": "shortest distance across 1.98 Å (Mg–O, the film's atom first); contacts within 1.17 times their covalent radii and 0.7 Å of both atoms' shortest: Mg–O 14.3 per nm² at 1.98–2.42 Å, Mg–Ge 2.9 per nm² at 2.55–2.79 Å", "structure": {"cell_A": [[-7.391, -7.081, 0.0], [7.391, -7.081, 0.0], [0.0, 0.0, 46.08]], "symbols": "O O Ge O Ge O Ge O O O O Ge O Ge O Ge O O O O Ge O Ge O Ge O O O O Ge O Ge O Ge O O O O Ge O Ge O Ge O O O O Ge O Ge O Ge O O O O Ge O Ge O Ge O O O O Ge O Ge O Ge O O O O Ge O Ge O Ge O O O O Ge O Ge O Ge O O O O Ge O Ge O Ge O O O O Ge O Ge O Ge O O O O Ge O Ge O Ge O O O O Ge O Ge O Ge O O O O Ge O Ge O Ge O O O O Ge O Ge O Ge O O O O Ge O Ge O Ge O O O O Ge O Ge O Ge O O Ag Mg Ag Mg Ag Mg Ag Mg Ag Mg Ag Mg Ag Mg Ag Mg Ag Mg Ag Mg Ag Mg Ag Mg Ag Mg Ag Mg Ag Mg Ag Mg Ag Mg Ag Mg Ag Mg Ag Mg Ag Mg Ag Mg Ag Mg Ag Mg Ag Mg Ag Mg Ag Mg Ag Mg Ag Mg Ag Mg Ag Mg Ag Mg Ag Mg Ag Mg Ag Mg Ag Mg Ag Mg Ag Mg Ag Mg Ag Mg", "substrate_atoms": 162, "positions_from_the_learned_potential_A": [[-0.94, -5.15, 6.72], [-2.91, -3.05, 7.43], [1.49, -7.1, 8.82], [-0.14, -1.3, 8.02], [-1.86, -4.42, 7.87], [4.75, -7.35, 8.57], [3.93, -8.9, 8.47], [1.93, -5.46, 8.88], [-1.06, -3.73, 9.36], [3.9, -9.37, 10.18], [6.73, -7.45, 10.78], [-1.31, -4.34, 10.95], [-0.46, -5.86, 11.25], [0.34, -1.8, 11.41], [-2.89, -4.62, 11.64], [1.15, -6.08, 11.84], [-0.74, -3.03, 11.98], [3.76, -8.38, 12.77], [1.3, -6.62, 13.48], [-0.74, -4.89, 14.27], [3.56, -8.86, 14.44], [-3.02, -3.31, 14.73], [0.26, -6.21, 14.83], [-0.56, -2.03, 14.93], [-1.36, -3.56, 15.22], [4.19, -7.54, 15.39], [1.3, -5.81, 16.18], [-1.17, -4.05, 16.89], [4.19, -9.4, 17.67], [1.1, -6.29, 17.85], [-0.56, -0.74, 18.14], [-2.2, -3.64, 18.24], [-0.56, -6.54, 18.33], [3.56, -8.07, 18.62], [1.73, -4.97, 18.8], [-1.17, -3.23, 19.58], [3.76, -8.56, 20.29], [1.74, -6.84, 21.11], [-1.38, -3.71, 21.24], [-0.61, -5.25, 21.58], [0.15, -1.05, 21.51], [-3.03, -3.95, 21.79], [1.07, -5.5, 21.96], [-0.75, -2.38, 22.19], [3.71, -7.83, 23.08], [1.15, -5.97, 23.67], [-0.94, -4.09, 24.5], [3.47, -7.99, 24.78], [4.34, -9.28, 25.66], [0.11, -5.41, 24.94], [-0.41, -1.28, 25.33], [-1.29, -2.87, 25.82], [-0.89, -6.79, 25.7], [1.12, -5.32, 26.36], [3.99, -5.15, 6.72], [2.02, -3.05, 7.43], [6.42, -7.1, 8.82], [-2.61, -8.38, 8.02], [3.07, -4.42, 7.87], [-5.11, -7.35, 8.57], [1.46, -1.82, 8.47], [-0.54, -12.54, 8.88], [3.87, -3.73, 9.36], [1.43, -2.28, 10.18], [-3.12, -7.45, 10.78], [3.62, -4.34, 10.95], [4.47, -5.86, 11.25], [-2.12, -8.88, 11.41], [2.04, -4.62, 11.64], [6.08, -6.08, 11.84], [-3.2, -10.11, 11.98], [1.3, -1.3, 12.77], [6.22, -6.62, 13.48], [4.19, -4.89, 14.27], [1.1, -1.78, 14.44], [1.91, -3.31, 14.73], [5.19, -6.21, 14.83], [-3.02, -9.11, 14.93], [3.56, -3.56, 15.22], [-5.66, -7.54, 15.39], [-1.17, -12.89, 16.18], [3.76, -4.05, 16.89], [1.73, -2.31, 17.67], [6.03, -6.29, 17.85], [-3.02, -7.82, 18.14], [2.73, -3.64, 18.24], [4.37, -6.54, 18.33], [-6.29, -8.07, 18.62], [-0.74, -12.05, 18.8], [-3.63, -10.32, 19.58], [1.3, -1.47, 20.29], [6.52, -6.85, 20.93], [3.51, -3.7, 21.23], [4.31, -5.22, 21.62], [-2.18, -8.2, 21.67], [1.86, -3.97, 21.7], [-1.39, -12.57, 21.89], [-3.29, -9.44, 22.18], [-6.27, -7.53, 22.85], [6.22, -6.05, 23.57], [-2.88, -11.01, 24.44], [1.1, -1.15, 24.41], [2.0, -2.62, 24.43], [5.33, -5.39, 24.89], [-3.06, -8.54, 25.68], [-4.09, -10.22, 25.54], [4.1, -6.53, 25.59], [-1.1, -12.44, 26.38], [1.52, -12.23, 6.72], [-0.45, -10.13, 7.43], [-3.44, -7.1, 8.82], [2.32, -8.38, 8.02], [0.6, -11.5, 7.87], [-0.18, -7.35, 8.57], [-1.0, -8.9, 8.47], [-3.0, -5.46, 8.88], [1.4, -10.81, 9.36], [-1.03, -9.37, 10.18], [1.8, -7.45, 10.78], [1.16, -11.42, 10.95], [-5.39, -5.86, 11.25], [2.81, -8.88, 11.41], [-0.42, -11.7, 11.64], [-3.77, -6.08, 11.84], [1.73, -10.11, 11.98], [-1.17, -8.38, 12.77], [-3.63, -6.62, 13.48], [1.73, -11.97, 14.27], [-1.36, -8.86, 14.44], [-0.56, -10.39, 14.73], [-4.66, -6.21, 14.83], [1.91, -9.11, 14.93], [1.1, -10.64, 15.22], [-0.74, -7.54, 15.39], [-3.63, -5.81, 16.18], [1.3, -11.13, 16.89], [-0.74, -9.4, 17.67], [-3.83, -6.29, 17.85], [1.91, -7.82, 18.14], [0.26, -10.72, 18.24], [-5.49, -6.54, 18.33], [-1.36, -8.07, 18.62], [-3.2, -4.97, 18.8], [1.3, -10.32, 19.58], [-1.17, -8.56, 20.29], [-3.09, -6.81, 21.11], [1.11, -10.8, 21.23], [1.92, -12.32, 21.55], [2.72, -8.19, 21.64], [-0.56, -11.06, 21.72], [-3.81, -5.5, 21.99], [1.7, -9.48, 22.21], [-1.26, -7.98, 23.19], [-3.66, -6.07, 23.66], [1.81, -11.19, 24.49], [-1.49, -8.32, 24.88], [-0.49, -9.62, 25.61], [-4.65, -5.52, 24.97], [1.84, -8.27, 25.45], [1.35, -10.07, 25.86], [-5.73, -6.88, 25.48], [-3.76, -5.25, 26.44], [1.55, -9.6, 39.36], [2.29, -11.72, 37.75], [1.55, -9.59, 36.05], [2.29, -11.72, 34.39], [1.55, -9.6, 32.7], [2.25, -11.66, 31.04], [1.44, -9.41, 29.15], [2.41, -11.72, 27.92], [-1.4, -8.18, 39.36], [-0.67, -10.3, 37.75], [-1.4, -8.18, 36.05], [-0.67, -10.3, 34.39], [-1.4, -8.18, 32.7], [-0.65, -10.32, 30.97], [-1.26, -8.2, 29.16], [-0.82, -10.63, 27.45], [-4.36, -6.76, 39.36], [-3.62, -8.89, 37.75], [-4.36, -6.76, 36.05], [-3.62, -8.89, 34.39], [-4.36, -6.76, 32.7], [-3.58, -8.9, 31.05], [-4.37, -6.77, 29.48], [-3.54, -8.77, 27.74], [3.03, -6.76, 39.36], [3.77, -8.89, 37.75], [3.03, -6.76, 36.05], [3.77, -8.89, 34.39], [3.03, -6.76, 32.7], [3.78, -8.87, 30.99], [2.84, -6.81, 29.27], [3.96, -9.03, 27.77], [0.07, -5.35, 39.36], [0.81, -7.47, 37.75], [0.07, -5.35, 36.05], [0.81, -7.47, 34.39], [0.07, -5.35, 32.7], [0.82, -7.53, 31.12], [0.0, -5.58, 29.44], [0.91, -7.2, 27.1], [-2.88, -3.93, 39.36], [-2.14, -6.06, 37.75], [-2.88, -3.93, 36.05], [-2.14, -6.06, 34.39], [-2.88, -3.93, 32.7], [-2.14, -6.14, 31.08], [-2.84, -4.03, 29.56], [-2.21, -5.99, 27.43], [-2.88, -11.01, 39.36], [5.25, -6.06, 37.75], [-2.88, -11.01, 36.05], [5.25, -6.06, 34.39], [-2.88, -11.01, 32.7], [5.2, -6.04, 31.02], [-2.87, -10.98, 29.34], [4.89, -6.08, 27.7], [1.55, -2.51, 39.36], [2.29, -4.64, 37.75], [1.55, -2.51, 36.05], [2.29, -4.64, 34.39], [1.55, -2.51, 32.7], [2.25, -4.6, 30.96], [1.6, -2.22, 29.3], [2.21, -4.46, 27.75], [5.99, -8.18, 39.36], [-0.67, -3.22, 37.75], [5.99, -8.18, 36.05], [-0.67, -3.22, 34.39], [5.99, -8.18, 32.7], [-0.62, -3.2, 31.1], [6.11, -8.01, 29.28], [-0.59, -3.3, 28.22], [0.07, -12.43, 39.36], [-6.58, -7.47, 37.75], [0.07, -12.43, 36.05], [-6.58, -7.47, 34.39], [0.07, -12.43, 32.7], [-6.59, -7.45, 31.14], [0.14, -12.52, 29.37], [-7.21, -7.01, 26.89]], "relaxed_positions_A": [[-0.94, -5.15, 6.72], [-2.91, -3.05, 7.43], [1.49, -7.1, 8.82], [-0.14, -1.3, 8.02], [-1.86, -4.42, 7.87], [4.75, -7.35, 8.57], [3.93, -8.9, 8.47], [1.93, -5.46, 8.88], [-1.06, -3.73, 9.36], [3.9, -9.37, 10.18], [6.73, -7.45, 10.78], [-1.31, -4.34, 10.95], [-0.46, -5.86, 11.25], [0.34, -1.8, 11.41], [-2.89, -4.62, 11.64], [1.15, -6.08, 11.84], [-0.74, -3.03, 11.98], [3.76, -8.38, 12.77], [1.3, -6.62, 13.48], [-0.74, -4.89, 14.27], [3.56, -8.86, 14.44], [-3.02, -3.31, 14.73], [0.26, -6.21, 14.83], [-0.56, -2.03, 14.93], [-1.36, -3.56, 15.22], [4.19, -7.54, 15.39], [1.3, -5.81, 16.18], [-1.17, -4.05, 16.89], [4.19, -9.4, 17.67], [1.1, -6.29, 17.85], [-0.56, -0.74, 18.14], [-2.2, -3.64, 18.24], [-0.56, -6.54, 18.33], [3.56, -8.07, 18.62], [1.73, -4.97, 18.8], [-1.17, -3.23, 19.58], [3.76, -8.56, 20.29], [1.74, -6.85, 21.08], [-1.39, -3.72, 21.25], [-0.6, -5.27, 21.51], [0.17, -1.04, 21.54], [-3.03, -3.97, 21.77], [1.06, -5.52, 21.96], [-0.76, -2.37, 22.17], [3.73, -7.84, 23.06], [1.14, -5.99, 23.64], [-0.9, -4.1, 24.49], [3.49, -8.03, 24.78], [4.36, -9.34, 25.61], [0.13, -5.44, 24.96], [-0.43, -1.29, 25.26], [-1.27, -2.87, 25.82], [-0.89, -6.81, 25.66], [1.19, -5.38, 26.33], [3.99, -5.15, 6.72], [2.02, -3.05, 7.43], [6.42, -7.1, 8.82], [-2.61, -8.38, 8.02], [3.07, -4.42, 7.87], [-5.11, -7.35, 8.57], [1.46, -1.82, 8.47], [-0.54, -12.54, 8.88], [3.87, -3.73, 9.36], [1.43, -2.28, 10.18], [-3.12, -7.45, 10.78], [3.62, -4.34, 10.95], [4.47, -5.86, 11.25], [-2.12, -8.88, 11.41], [2.04, -4.62, 11.64], [6.08, -6.08, 11.84], [-3.2, -10.11, 11.98], [1.3, -1.3, 12.77], [6.22, -6.62, 13.48], [4.19, -4.89, 14.27], [1.1, -1.78, 14.44], [1.91, -3.31, 14.73], [5.19, -6.21, 14.83], [-3.02, -9.11, 14.93], [3.56, -3.56, 15.22], [-5.66, -7.54, 15.39], [-1.17, -12.89, 16.18], [3.76, -4.05, 16.89], [1.73, -2.31, 17.67], [6.03, -6.29, 17.85], [-3.02, -7.82, 18.14], [2.73, -3.64, 18.24], [4.37, -6.54, 18.33], [-6.29, -8.07, 18.62], [-0.74, -12.05, 18.8], [-3.63, -10.32, 19.58], [1.3, -1.47, 20.29], [6.54, -6.84, 20.92], [3.51, -3.71, 21.24], [4.31, -5.23, 21.54], [-2.18, -8.2, 21.69], [1.84, -3.99, 21.66], [-1.4, -12.58, 21.9], [-3.31, -9.43, 22.15], [-6.25, -7.53, 22.84], [6.22, -6.05, 23.55], [-2.9, -11.06, 24.36], [1.12, -1.16, 24.42], [2.03, -2.62, 24.36], [5.32, -5.41, 24.89], [-3.05, -8.6, 25.64], [-4.07, -10.25, 25.51], [4.1, -6.56, 25.53], [-1.11, -12.45, 26.37], [1.52, -12.23, 6.72], [-0.45, -10.13, 7.43], [-3.44, -7.1, 8.82], [2.32, -8.38, 8.02], [0.6, -11.5, 7.87], [-0.18, -7.35, 8.57], [-1.0, -8.9, 8.47], [-3.0, -5.46, 8.88], [1.4, -10.81, 9.36], [-1.03, -9.37, 10.18], [1.8, -7.45, 10.78], [1.16, -11.42, 10.95], [-5.39, -5.86, 11.25], [2.81, -8.88, 11.41], [-0.42, -11.7, 11.64], [-3.77, -6.08, 11.84], [1.73, -10.11, 11.98], [-1.17, -8.38, 12.77], [-3.63, -6.62, 13.48], [1.73, -11.97, 14.27], [-1.36, -8.86, 14.44], [-0.56, -10.39, 14.73], [-4.66, -6.21, 14.83], [1.91, -9.11, 14.93], [1.1, -10.64, 15.22], [-0.74, -7.54, 15.39], [-3.63, -5.81, 16.18], [1.3, -11.13, 16.89], [-0.74, -9.4, 17.67], [-3.83, -6.29, 17.85], [1.91, -7.82, 18.14], [0.26, -10.72, 18.24], [-5.49, -6.54, 18.33], [-1.36, -8.07, 18.62], [-3.2, -4.97, 18.8], [1.3, -10.32, 19.58], [-1.17, -8.56, 20.29], [-3.1, -6.82, 21.1], [1.11, -10.81, 21.25], [1.93, -12.34, 21.49], [2.73, -8.18, 21.65], [-0.56, -11.07, 21.69], [-3.82, -5.52, 22.01], [1.69, -9.47, 22.19], [-1.24, -8.0, 23.17], [-3.66, -6.09, 23.66], [1.84, -11.21, 24.44], [-1.47, -8.35, 24.89], [-0.47, -9.67, 25.56], [-4.64, -5.54, 25.0], [1.85, -8.31, 25.38], [1.36, -10.09, 25.82], [-5.73, -6.89, 25.48], [-3.76, -5.27, 26.46], [1.55, -9.56, 39.46], [2.29, -11.69, 37.85], [1.55, -9.56, 36.15], [2.29, -11.69, 34.49], [1.55, -9.56, 32.81], [2.26, -11.63, 31.12], [1.5, -9.41, 29.27], [2.41, -11.69, 27.94], [-1.4, -8.15, 39.46], [-0.67, -10.27, 37.85], [-1.4, -8.15, 36.15], [-0.66, -10.27, 34.49], [-1.4, -8.15, 32.81], [-0.65, -10.28, 31.03], [-1.19, -8.16, 29.13], [-0.82, -10.64, 27.48], [-4.36, -6.73, 39.46], [-3.62, -8.86, 37.85], [-4.36, -6.73, 36.15], [-3.62, -8.86, 34.49], [-4.36, -6.73, 32.81], [-3.57, -8.89, 31.11], [-4.41, -6.76, 29.52], [-3.5, -8.74, 27.77], [3.03, -6.73, 39.46], [3.77, -8.86, 37.85], [3.03, -6.73, 36.15], [3.77, -8.86, 34.49], [3.03, -6.73, 32.81], [3.8, -8.82, 31.07], [2.8, -6.78, 29.31], [4.0, -9.0, 27.84], [0.07, -5.31, 39.46], [0.81, -7.44, 37.85], [0.07, -5.31, 36.15], [0.81, -7.44, 34.49], [0.07, -5.31, 32.81], [0.81, -7.48, 31.2], [-0.0, -5.53, 29.46], [0.96, -7.22, 27.17], [-2.88, -3.9, 39.46], [-2.14, -6.02, 37.85], [-2.88, -3.9, 36.15], [-2.14, -6.02, 34.49], [-2.88, -3.9, 32.81], [-2.14, -6.12, 31.13], [-2.85, -4.0, 29.6], [-2.2, -5.95, 27.53], [-2.88, -10.98, 39.46], [5.25, -6.02, 37.85], [-2.88, -10.98, 36.15], [5.25, -6.02, 34.49], [-2.88, -10.98, 32.81], [5.21, -6.0, 31.09], [-2.87, -10.96, 29.37], [4.88, -6.09, 27.73], [1.55, -2.48, 39.46], [2.29, -4.61, 37.85], [1.55, -2.48, 36.15], [2.29, -4.61, 34.49], [1.55, -2.48, 32.81], [2.26, -4.58, 31.02], [1.62, -2.2, 29.32], [2.19, -4.42, 27.74], [5.99, -8.15, 39.46], [-0.67, -3.19, 37.85], [5.99, -8.15, 36.15], [-0.66, -3.19, 34.49], [5.99, -8.15, 32.81], [-0.64, -3.17, 31.16], [6.15, -7.95, 29.32], [-0.59, -3.22, 28.25], [0.07, -12.4, 39.46], [-6.58, -7.44, 37.85], [0.07, -12.39, 36.15], [-6.58, -7.44, 34.49], [0.07, -12.4, 32.81], [-6.59, -7.43, 31.21], [0.15, -12.48, 29.4], [-7.21, -7.02, 26.97]], "largest_force_eV_per_A": 0.028}, "notes_on_the_results": {"warnings": ["Alone, the slab of GeO₂ has states deep in its gap, as a face that isn't fully reconstructed does. Its bare levels, the dipole and the work may therefore be far from a real surface's, and so may the line-up where the crystals hardly bond.", "The Fermi level has reached r²SCAN's own conduction band, whose carriers hold it back, so the barriers are less sure. The edges are read just behind the relaxed atoms.", "Alone, the slab of GeO₂ has rearranged, moving an atom of O by 2.0 Å. Its bare levels are that slab's, and the work is measured against it.", "The method joins the film to the table's slab again only where under 0.5 J/m² of work is left, so this joined cell is the search's own, and may not be the lowest. A lower one would have a higher work, and could have another line-up and dipole.", "The comparison with measurements had each search's own bare slabs and joined cell, so it doesn't test a work that is found this way."]}, "run_times": ["structure search with the learned potential PET-MAD and D3 (242 atoms): 900 s on 16 vCPUs (AMD EPYC).", "r²SCAN+rVV10 potentials and edges of a bulk crystal in our DFT code (9 atoms): 4 s on 16 vCPUs (AMD EPYC).", "HSE06 band edges of a bulk crystal in our DFT code (9 atoms): 9 s on 16 vCPUs (AMD EPYC).", "r²SCAN+rVV10 relaxation of a slab in our DFT code, 5 runs (80 to 242 atoms): 73 to 2,068 s each on 16 vCPUs (Intel Xeon).", "r²SCAN+rVV10 single point of a slab in our DFT code, 2 runs (242 atoms): 336 to 348 s each on 60 vCPUs (AMD EPYC).", "r²SCAN+rVV10 single point of a slab in our DFT code, 3 runs (80 to 162 atoms): 69 to 552 s each on 16 vCPUs (Intel Xeon).", "r²SCAN+rVV10 single point of the table's slab in our DFT code (162 atoms): 187 s on 16 vCPUs (Intel Xeon).", "HSE06 band edges of GeO₂, at listed points and over the zone, in our DFT code (9 atoms): 12 s on 16 vCPUs (Intel Xeon)."]}